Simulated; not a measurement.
{"material": "Fm-3m CaF₂(110) on Pa-3 SrN₂O₆(110)", "family": "junctions of semiconductors and insulators", "design": {"substrate": "SrN2O6", "film": "CaF2", "fit": 1}, "method": "One abrupt interface between two stoichiometric slabs in vacuum, at 0 K, with the film strained to the substrate. Indices are on the axes of each space group's standard setting. Each crystal was relaxed beforehand in r²SCAN+rVV10 in VASP. The learned potential PET-MAD ranked its faces and endings, and with D3 chose the arrangement, and but for magnetic metals and some other magnets set the film's thinning and inner displacements and each slab's far face, which DFT holds as they are. r²SCAN+rVV10 in our DFT code (PAW, 480 eV, dipole correction) relaxed up to 6 Å on each side of the interface, and the same atoms of each slab alone, for up to three pairs of endings. The values are those of the pair with the highest work of separation less the cost of its two cuts, which is the potential's less what the bare slabs gain in DFT. Band edges are those of the unstrained bulk crystals in HSE06, plus any spin–orbit shift from r²SCAN in VASP, lined up by the atoms' potentials in each slab's middle, and followed to the interface along any field there.", "check_against_measurements": {"summary": "The valence offsets were compared with published measurements on 103 pairs, whatever face was measured, and the conduction offsets on 40, many of them derived from measured gaps. They were 0.91 and 0.93 eV off (root mean square). Half of the valence offsets were within 0.38 eV, but 19 missed by over 1 eV, and the worst by 3.9 eV. Sorted afterwards, those with a face that is said to be made neutral by a partly filled plane, or with a warning of a field, did no better than predicting no change, and those with a gap of over 6 eV were about 1.2 eV off. The work and the dipole are unchecked. About a fifth of the library was added after this comparison: most of its magnets, ordered alloys and semimetals, every crystal of over 24 atoms, and those with Pr, Nd or a noble gas.", "properties": {"valence offset": {"bar": "missed, with a mean error in a change of 0.92 eV, against a bar of 0.35 and 1.76 for predicting no change", "least_change_taken_as_resolved": "0.95 eV"}, "conduction offset": {"bar": "missed, with a mean error in a change of 0.70 eV, against a bar of 0.35 and 1.42 for predicting no change", "least_change_taken_as_resolved": "0.95 eV"}}}, "warnings": ["Only those faces of SrN₂O₆ that have small cells were tried, so it may have one of lower energy.", "Nothing tests whether the two crystals would react, or whether this interface could be grown. Other faces, endings or oxygen contents can give very different values."], "caution": "Some of these results are doubtful; see the notes after them.", "substrate": {"formula": "SrN2O6", "space_group": "Pa-3", "lattice_lengths_A": [7.684, 7.684, 7.684], "face": "(110)", "cells_in_the_ending": 1, "outer_planes_before_relaxing": "O₃, NO at 0.4 Å, Sr₂N₂O₂ at 1.4 Å, O₂ at 1.6 Å", "hse06_gap_eV": 5.78, "r2scan_rvv10_gap_without_spin_orbit_coupling_eV": 4.31, "spin_orbit_coupling_included": true, "bare_ionisation_energy_eV": 9.15, "bare_electron_affinity_eV": 3.37}, "film": {"formula": "CaF2", "space_group": "Fm-3m", "lattice_lengths_A": [5.427, 5.427, 5.427], "face": "(110)", "cells_in_the_ending": 1, "outer_planes_before_relaxing": "CaF₂, CaF₂ at 1.9 Å", "note": "The lattice lengths are the unstrained crystal's, and the bare levels the strained film's.", "hse06_gap_eV": 9.49, "r2scan_rvv10_gap_without_spin_orbit_coupling_eV": 7.94, "spin_orbit_coupling_included": false, "bare_ionisation_energy_eV": 8.78, "bare_electron_affinity_eV": -0.71}, "fit": "4 cells of CaF₂(110) on 1 of SrN₂O₆(110), with [1-10] along [001], in 83.5 Å² and 246 atoms; the film is strained by +0.1% and +0.1% in the plane and −0.1% along its normal", "values": {"valence_offset_eV": -0.93, "conduction_offset_eV": 2.78, "work_of_separation_J_per_m2": 0.51, "shortest_distance_across_A": 2.28, "interface_dipole_eV": -1.3, "alignment": "straddling (type I), with the lower conduction edge in SrN₂O₆ and the higher valence edge in SrN₂O₆"}, "standard_errors": {}, "definitions": {"valence_offset_eV": "The film's valence edge less the substrate's.", "conduction_offset_eV": "The film's conduction edge less the substrate's.", "work_of_separation_J_per_m2": "The energy to part the interface into two relaxed slabs, with the film still strained.", "shortest_distance_across_A": "The shortest distance between an atom of the substrate and one of the film.", "interface_dipole_eV": "How far joining raises the film's levels against the substrate's, from where a common vacuum level puts them."}, "search": ["the learned potential PET-MAD, with D3's dispersion, relaxed 32 placings, and has a work of separation of 0.52 J/m² for this one", "SrN₂O₆ ends, before relaxing and in one cell of its face, in O₃, NO at 0.4 Å, Sr₂N₂O₂ at 1.4 Å, O₂ at 1.6 Å", "CaF₂ ends, before relaxing and in one cell of its face, in CaF₂, CaF₂ at 1.9 Å"], "other_endings": [], "bonding": "shortest distance across 2.28 Å (F–Sr, the film's atom first); contacts within 1.17 times their covalent radii and 0.7 Å of both atoms' shortest: F–Sr 2.4 per nm² at 2.28–2.56 Å, Ca–O 4.8 per nm² at 2.37–2.54 Å, Ca–N 1.2 per nm² at 2.78 Å", "structure": {"cell_A": [[7.684, 0.0, 0.0], [0.0, 10.867, 0.0], [0.0, 0.0, 51.84]], "symbols": "O O O O N O O Sr Sr N N O O N O O O O O O O O N O O Sr Sr N N O O N O O O O O O O O N O O Sr Sr N N O O N O O O O O O O O N O O Sr Sr N N O O N O O O O O O O O N O O Sr Sr N N O O N O O O O O O O O N O O Sr Sr N N O O N O O O O O O O O N O O Sr Sr N N O O N O O O O Ca F F Ca F F Ca F F Ca F F Ca F F Ca F F Ca F F Ca F F Ca F F Ca F F Ca F F Ca F F Ca F F Ca F F Ca F F Ca F F Ca F F Ca F F Ca F F Ca F F Ca F F Ca F F Ca F F Ca F F Ca F F Ca F F Ca F F Ca F F Ca F F Ca F F Ca F F Ca F F Ca F F Ca F F Ca F F Ca F F Ca F F Ca F F Ca F F Ca F F", "substrate_atoms": 126, "positions_from_the_learned_potential_A": [[0.9, 1.48, 6.64], [1.01, 3.65, 6.62], [5.48, 4.46, 7.5], [2.03, 6.68, 7.47], [0.66, 2.59, 7.14], [7.68, 2.62, 8.23], [3.64, 7.66, 8.54], [0.04, 5.32, 8.54], [0.0, 0.12, 8.65], [2.54, 7.09, 8.52], [5.05, 3.92, 8.52], [4.09, 3.13, 8.52], [7.23, 8.35, 8.23], [6.41, 8.26, 9.17], [5.63, 4.15, 9.64], [1.93, 6.91, 9.63], [2.09, 9.84, 9.71], [2.19, 1.14, 9.78], [6.14, 7.16, 9.69], [5.85, 9.31, 9.61], [5.92, 1.32, 10.14], [1.72, 4.02, 10.17], [2.64, 0.02, 10.12], [3.62, 10.81, 10.88], [0.17, 5.12, 11.22], [3.85, 2.79, 11.16], [3.81, 8.13, 11.14], [6.42, 1.02, 11.24], [1.19, 4.41, 11.25], [7.46, 0.32, 11.28], [4.02, 5.53, 11.48], [5.04, 5.48, 12.21], [5.9, 1.42, 12.29], [1.7, 4.07, 12.34], [1.76, 7.09, 12.57], [1.64, 9.26, 12.54], [5.48, 4.38, 12.6], [5.61, 6.54, 12.54], [5.52, 9.51, 12.83], [2.1, 1.3, 12.88], [1.2, 8.15, 12.92], [0.17, 8.1, 13.65], [3.67, 2.42, 13.9], [0.0, 0.0, 13.94], [0.0, 5.43, 13.94], [2.65, 1.69, 13.94], [5.04, 9.18, 13.94], [4.01, 8.45, 13.99], [7.52, 2.76, 14.24], [6.49, 2.72, 14.97], [5.59, 9.56, 15.01], [2.17, 1.35, 15.06], [2.1, 4.37, 15.25], [2.17, 6.55, 15.3], [6.01, 1.6, 15.31], [5.94, 3.78, 15.36], [6.01, 6.8, 15.55], [1.74, 9.45, 15.6], [2.65, 5.43, 15.64], [3.67, 5.39, 16.36], [0.17, 10.57, 16.61], [3.84, 8.15, 16.66], [3.84, 2.72, 16.66], [6.49, 6.46, 16.66], [1.2, 9.84, 16.66], [7.52, 5.73, 16.71], [4.01, 0.05, 16.96], [5.04, 0.0, 17.69], [5.94, 6.85, 17.73], [1.68, 9.5, 17.78], [1.74, 1.65, 17.97], [1.68, 3.83, 18.01], [5.52, 9.75, 18.03], [5.59, 1.07, 18.07], [5.52, 4.08, 18.26], [2.1, 6.74, 18.31], [1.2, 2.72, 18.35], [0.17, 2.67, 19.08], [3.67, 7.85, 19.33], [0.0, 5.43, 19.38], [0.0, 0.0, 19.38], [2.65, 7.12, 19.38], [5.04, 3.74, 19.38], [4.01, 3.02, 19.43], [7.52, 8.2, 19.68], [6.49, 8.15, 20.4], [5.59, 4.13, 20.44], [2.18, 6.78, 20.48], [2.04, 9.76, 20.75], [2.14, 1.06, 20.77], [6.03, 7.05, 20.77], [5.93, 9.21, 20.76], [6.07, 1.33, 21.09], [1.78, 4.01, 21.0], [2.61, 10.82, 21.11], [3.64, 10.76, 21.81], [0.29, 5.19, 22.04], [3.85, 2.64, 22.15], [3.86, 8.12, 22.1], [6.46, 0.93, 22.22], [1.27, 4.42, 22.06], [7.53, 0.3, 22.31], [4.08, 5.52, 22.48], [5.13, 5.37, 23.15], [5.77, 1.17, 23.23], [1.76, 4.05, 23.16], [1.84, 7.07, 23.65], [1.62, 9.21, 23.63], [5.61, 4.24, 23.3], [5.69, 6.37, 23.66], [5.77, 9.24, 23.66], [2.33, 1.22, 23.94], [1.42, 8.12, 24.18], [0.79, 8.06, 25.27], [3.38, 2.79, 25.01], [0.06, 10.85, 25.07], [0.19, 5.35, 24.82], [2.55, 1.87, 25.0], [5.17, 9.04, 24.74], [4.04, 8.53, 24.75], [7.45, 2.72, 24.73], [6.51, 2.76, 25.55], [5.74, 9.37, 25.8], [1.89, 1.57, 26.02], [6.01, 1.7, 25.99], [6.07, 3.86, 25.95], [7.61, 5.93, 45.03], [5.69, 4.64, 45.22], [5.69, 7.22, 45.21], [5.69, 8.65, 43.36], [7.61, 7.3, 43.25], [7.61, 4.56, 43.26], [7.61, 5.93, 41.34], [5.69, 4.57, 41.37], [5.69, 7.29, 41.37], [5.69, 8.65, 39.45], [7.61, 7.29, 39.45], [7.61, 4.57, 39.45], [7.61, 5.93, 37.53], [5.69, 4.57, 37.53], [5.69, 7.29, 37.53], [5.69, 8.65, 35.61], [7.61, 7.29, 35.61], [7.61, 4.57, 35.61], [7.61, 5.93, 33.7], [5.69, 4.57, 33.7], [5.69, 7.29, 33.7], [5.69, 8.65, 31.79], [7.61, 7.31, 31.78], [7.61, 4.6, 31.8], [7.62, 5.99, 29.88], [5.87, 4.52, 29.78], [5.64, 7.24, 29.91], [5.56, 8.57, 28.04], [7.52, 7.37, 28.0], [0.92, 4.76, 26.9], [7.61, 0.5, 45.03], [5.69, 10.08, 45.22], [5.69, 1.78, 45.21], [5.69, 3.21, 43.36], [7.61, 1.86, 43.25], [7.61, 10.0, 43.26], [7.61, 0.5, 41.34], [5.69, 10.01, 41.37], [5.69, 1.86, 41.37], [5.69, 3.21, 39.45], [7.61, 1.86, 39.45], [7.61, 10.01, 39.45], [7.61, 0.5, 37.53], [5.69, 10.01, 37.53], [5.69, 1.86, 37.53], [5.69, 3.21, 35.61], [7.61, 1.86, 35.61], [7.61, 10.01, 35.61], [7.61, 0.5, 33.7], [5.69, 10.01, 33.7], [5.69, 1.86, 33.7], [5.7, 3.2, 31.79], [7.62, 1.87, 31.77], [7.6, 10.02, 31.78], [7.64, 0.54, 29.8], [5.8, 9.95, 29.78], [5.65, 1.74, 29.98], [5.51, 3.02, 28.13], [7.6, 2.22, 28.18], [0.16, 10.12, 27.51], [3.77, 5.93, 45.03], [1.85, 4.64, 45.22], [1.85, 7.22, 45.21], [1.85, 8.65, 43.36], [3.77, 7.3, 43.25], [3.77, 4.56, 43.26], [3.77, 5.93, 41.34], [1.85, 4.57, 41.37], [1.85, 7.29, 41.37], [1.85, 8.65, 39.45], [3.77, 7.29, 39.45], [3.77, 4.57, 39.45], [3.77, 5.93, 37.53], [1.85, 4.57, 37.53], [1.85, 7.29, 37.53], [1.85, 8.65, 35.61], [3.77, 7.29, 35.61], [3.77, 4.57, 35.61], [3.77, 5.93, 33.7], [1.85, 4.57, 33.7], [1.85, 7.29, 33.7], [1.84, 8.65, 31.8], [3.75, 7.28, 31.78], [3.79, 4.56, 31.7], [3.74, 5.89, 29.78], [1.73, 4.54, 29.81], [1.85, 7.26, 29.88], [1.83, 8.57, 28.01], [3.72, 7.25, 27.91], [3.81, 4.44, 28.07], [3.77, 0.5, 45.03], [1.85, 10.08, 45.22], [1.85, 1.78, 45.21], [1.85, 3.21, 43.36], [3.77, 1.86, 43.25], [3.77, 10.0, 43.26], [3.77, 0.5, 41.34], [1.85, 10.01, 41.37], [1.85, 1.86, 41.37], [1.85, 3.21, 39.45], [3.77, 1.86, 39.45], [3.77, 10.01, 39.45], [3.77, 0.5, 37.53], [1.85, 10.01, 37.53], [1.85, 1.86, 37.53], [1.85, 3.21, 35.61], [3.77, 1.86, 35.61], [3.77, 10.01, 35.61], [3.77, 0.5, 33.7], [1.85, 10.01, 33.7], [1.85, 1.86, 33.7], [1.85, 3.21, 31.77], [3.76, 1.85, 31.81], [3.77, 9.98, 31.75], [3.74, 0.4, 29.84], [1.74, 9.94, 29.85], [1.89, 1.79, 29.92], [1.99, 3.13, 27.98], [3.77, 1.74, 28.05], [3.69, 9.85, 28.04]], "relaxed_positions_A": [[0.9, 1.48, 6.64], [1.01, 3.65, 6.62], [5.48, 4.46, 7.5], [2.03, 6.68, 7.47], [0.66, 2.59, 7.14], [7.68, 2.62, 8.23], [3.64, 7.66, 8.54], [0.04, 5.32, 8.54], [0.0, 0.12, 8.65], [2.54, 7.09, 8.52], [5.05, 3.92, 8.52], [4.09, 3.13, 8.52], [7.23, 8.35, 8.23], [6.41, 8.26, 9.17], [5.63, 4.15, 9.64], [1.93, 6.91, 9.63], [2.09, 9.84, 9.71], [2.19, 1.14, 9.78], [6.14, 7.16, 9.69], [5.85, 9.31, 9.61], [5.92, 1.32, 10.14], [1.72, 4.02, 10.17], [2.64, 0.02, 10.12], [3.62, 10.81, 10.88], [0.17, 5.12, 11.22], [3.85, 2.79, 11.16], [3.81, 8.13, 11.14], [6.42, 1.02, 11.24], [1.19, 4.41, 11.25], [7.46, 0.32, 11.28], [4.02, 5.53, 11.48], [5.04, 5.48, 12.21], [5.9, 1.42, 12.29], [1.7, 4.07, 12.34], [1.76, 7.09, 12.57], [1.64, 9.26, 12.54], [5.48, 4.38, 12.6], [5.61, 6.54, 12.54], [5.52, 9.51, 12.83], [2.1, 1.3, 12.88], [1.2, 8.15, 12.92], [0.17, 8.1, 13.65], [3.67, 2.42, 13.9], [0.0, 0.0, 13.94], [0.0, 5.43, 13.94], [2.65, 1.69, 13.94], [5.04, 9.18, 13.94], [4.01, 8.45, 13.99], [7.52, 2.76, 14.24], [6.49, 2.72, 14.97], [5.59, 9.56, 15.01], [2.17, 1.35, 15.06], [2.1, 4.37, 15.25], [2.17, 6.55, 15.3], [6.01, 1.6, 15.31], [5.94, 3.78, 15.36], [6.01, 6.8, 15.55], [1.74, 9.45, 15.6], [2.65, 5.43, 15.64], [3.67, 5.39, 16.36], [0.17, 10.57, 16.61], [3.84, 8.15, 16.66], [3.84, 2.72, 16.66], [6.49, 6.46, 16.66], [1.2, 9.84, 16.66], [7.52, 5.73, 16.71], [4.01, 0.05, 16.96], [5.04, 0.0, 17.69], [5.94, 6.85, 17.73], [1.68, 9.5, 17.78], [1.74, 1.65, 17.97], [1.68, 3.83, 18.01], [5.52, 9.75, 18.03], [5.59, 1.07, 18.07], [5.52, 4.08, 18.26], [2.1, 6.74, 18.31], [1.2, 2.72, 18.35], [0.17, 2.67, 19.08], [3.67, 7.85, 19.33], [0.0, 5.43, 19.38], [0.0, 0.0, 19.38], [2.65, 7.12, 19.38], [5.04, 3.74, 19.38], [4.01, 3.02, 19.43], [7.52, 8.2, 19.68], [6.49, 8.15, 20.4], [5.59, 4.13, 20.44], [2.18, 6.78, 20.48], [2.05, 9.76, 20.75], [2.14, 1.07, 20.76], [6.03, 7.04, 20.77], [5.94, 9.21, 20.77], [6.05, 1.34, 21.08], [1.78, 4.03, 20.99], [2.61, 10.82, 21.1], [3.64, 10.76, 21.81], [0.3, 5.22, 22.03], [3.85, 2.65, 22.15], [3.87, 8.12, 22.08], [6.46, 0.94, 22.2], [1.27, 4.44, 22.05], [7.53, 0.3, 22.27], [4.07, 5.5, 22.43], [5.12, 5.39, 23.11], [5.81, 1.2, 23.23], [1.76, 4.08, 23.15], [1.86, 7.1, 23.61], [1.68, 9.26, 23.63], [5.63, 4.27, 23.3], [5.66, 6.42, 23.59], [5.77, 9.24, 23.63], [2.32, 1.23, 23.9], [1.44, 8.16, 24.14], [0.76, 8.09, 25.21], [3.39, 2.78, 24.97], [0.05, 10.88, 25.02], [0.17, 5.4, 24.78], [2.55, 1.88, 24.96], [5.19, 9.03, 24.71], [4.06, 8.52, 24.74], [7.46, 2.76, 24.7], [6.52, 2.79, 25.52], [5.78, 9.36, 25.78], [1.89, 1.58, 25.99], [6.02, 1.73, 25.97], [6.1, 3.9, 25.95], [7.6, 5.92, 44.96], [5.68, 4.64, 45.15], [5.68, 7.21, 45.14], [5.68, 8.64, 43.3], [7.6, 7.29, 43.19], [7.6, 4.56, 43.19], [7.6, 5.93, 41.28], [5.68, 4.57, 41.31], [5.68, 7.28, 41.31], [5.68, 8.64, 39.38], [7.6, 7.29, 39.38], [7.6, 4.57, 39.38], [7.6, 5.93, 37.47], [5.68, 4.57, 37.47], [5.68, 7.29, 37.47], [5.68, 8.64, 35.55], [7.6, 7.29, 35.55], [7.6, 4.57, 35.55], [7.6, 5.93, 33.63], [5.68, 4.57, 33.63], [5.68, 7.29, 33.63], [5.68, 8.65, 31.74], [7.59, 7.3, 31.72], [7.59, 4.59, 31.75], [7.6, 5.98, 29.84], [5.85, 4.53, 29.74], [5.63, 7.24, 29.86], [5.55, 8.57, 28.0], [7.51, 7.36, 27.94], [0.97, 4.76, 26.82], [7.6, 0.49, 44.96], [5.68, 10.07, 45.15], [5.68, 1.78, 45.14], [5.68, 3.21, 43.3], [7.6, 1.86, 43.19], [7.6, 9.99, 43.19], [7.6, 0.49, 41.28], [5.68, 10.0, 41.31], [5.68, 1.85, 41.31], [5.68, 3.21, 39.38], [7.6, 1.85, 39.38], [7.6, 10.0, 39.38], [7.6, 0.49, 37.47], [5.68, 10.0, 37.47], [5.68, 1.85, 37.47], [5.68, 3.21, 35.55], [7.6, 1.85, 35.55], [7.6, 10.0, 35.55], [7.6, 0.49, 33.63], [5.68, 10.0, 33.63], [5.68, 1.85, 33.63], [5.69, 3.2, 31.74], [7.61, 1.86, 31.72], [7.58, 10.02, 31.73], [7.62, 0.53, 29.74], [5.78, 9.95, 29.74], [5.63, 1.74, 29.93], [5.49, 3.03, 28.09], [7.59, 2.25, 28.16], [0.15, 10.15, 27.48], [3.76, 5.92, 44.96], [1.84, 4.64, 45.15], [1.84, 7.21, 45.14], [1.84, 8.64, 43.3], [3.76, 7.29, 43.19], [3.76, 4.56, 43.19], [3.76, 5.93, 41.28], [1.84, 4.57, 41.31], [1.83, 7.28, 41.31], [1.83, 8.64, 39.38], [3.75, 7.29, 39.38], [3.75, 4.57, 39.38], [3.75, 5.93, 37.47], [1.83, 4.57, 37.47], [1.83, 7.29, 37.47], [1.83, 8.64, 35.55], [3.75, 7.29, 35.55], [3.75, 4.57, 35.55], [3.75, 5.93, 33.63], [1.83, 4.57, 33.63], [1.83, 7.29, 33.63], [1.83, 8.65, 31.74], [3.74, 7.28, 31.73], [3.77, 4.56, 31.65], [3.73, 5.9, 29.74], [1.71, 4.55, 29.77], [1.83, 7.26, 29.83], [1.82, 8.57, 27.96], [3.72, 7.26, 27.88], [3.79, 4.44, 28.05], [3.76, 0.49, 44.96], [1.84, 10.07, 45.15], [1.84, 1.78, 45.14], [1.84, 3.21, 43.3], [3.76, 1.86, 43.19], [3.76, 9.99, 43.19], [3.76, 0.49, 41.28], [1.84, 10.0, 41.31], [1.83, 1.85, 41.31], [1.83, 3.21, 39.38], [3.75, 1.85, 39.38], [3.75, 10.0, 39.38], [3.75, 0.49, 37.47], [1.83, 10.0, 37.47], [1.83, 1.85, 37.47], [1.83, 3.21, 35.55], [3.75, 1.85, 35.55], [3.75, 10.0, 35.55], [3.75, 0.49, 33.63], [1.83, 10.0, 33.63], [1.83, 1.85, 33.63], [1.83, 3.2, 31.72], [3.75, 1.85, 31.76], [3.76, 9.98, 31.7], [3.72, 0.41, 29.79], [1.73, 9.94, 29.8], [1.88, 1.79, 29.87], [1.97, 3.13, 27.93], [3.75, 1.75, 28.0], [3.68, 9.85, 27.99]], "largest_force_eV_per_A": 0.231}, "notes_on_the_results": {"known_limit": "The crystals have begun to react or mix, which the values include, where atoms have lost at least half of their shortest bonds to their own crystal and are bonded to the other: 1 F of CaF₂ (from Ca to Sr). Our DFT code often warns that a k-mesh, which is shifted off Γ, lacks the crystal's symmetry. For 107 bulk crystals with that warning, the HSE06 gaps were within 0.1 eV of VASP's. Its effect on the slabs is untested.", "warnings": ["The joined cell has rearranged, moving an atom of F in CaF₂ by 1.5 Å, and another search could end elsewhere."]}, "run_times": ["structure search with the learned potential PET-MAD and D3 (246 atoms): 1,272 s on 16 vCPUs (AMD EPYC).", "r²SCAN+rVV10 potentials and edges of a bulk crystal in our DFT code, 2 runs (3 to 36 atoms): 6 to 9 s each on 16 vCPUs (AMD EPYC, Intel Xeon).", "HSE06 band edges of a bulk crystal in our DFT code (36 atoms): 16 s on 60 vCPUs (AMD EPYC).", "HSE06 band edges of a bulk crystal in our DFT code (3 atoms): 5 s on 16 vCPUs (Intel Xeon).", "r²SCAN+rVV10 relaxation of a slab in our DFT code, 3 runs (120 to 246 atoms): 108 to 550 s each on 16 vCPUs (AMD EPYC).", "r²SCAN+rVV10 single point of a slab in our DFT code, 3 runs (120 to 246 atoms): 80 to 262 s each on 16 vCPUs (AMD EPYC, Intel Xeon)."]}